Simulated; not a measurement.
{"formula": "ZrV2P", "space_group": "Cmcm", "property": "Bader charges", "method": {"name": "r²SCAN, with Bader's analysis of the density", "program": "our DFT code", "known_error": "In our tests on over 100 crystals, our DFT code's and VASP's mean charges of an element differed by 0.01 e in the median, and by about 0.3 e at most, in perchlorates, where our DFT code's match a calculation with all the electrons."}, "notes": ["A Bader charge is not an oxidation state: in a salt it's usually smaller, and in an alloy it also counts how the atoms share the space.", "Our own script averages the atoms' charges, and gives any maximum of the density on a bond between two like atoms of a non-metal or metalloid to those atoms.", "Electrons between the atoms, as in an electride, count as an atom's unless the density has a maximum there."], "structure": {"cell": {"a": 3.38, "b": 9.637, "c": 7.447}, "sites": [["Zr", "4c", 0, 0.0391, 0.25], ["V", "8f", 0, 0.3423, 0.0524], ["P", "4c", 0, 0.7553, 0.25]], "relaxed_in": "r²SCAN", "starting_structure": "a guess, made by putting other elements into a known structure and scaling its cell"}, "values": {"mean_charges_e": {"Zr": 1.23, "V": 0.36, "P": -1.95}, "mean_basin_volumes_Å3": {"Zr": 15.3, "V": 13.5, "P": 18.4}}, "ground_state": {"method": "r²SCAN", "program": "our DFT code", "energy_above_hull_meV_per_atom": 45, "magnetic_order": "none"}, "run_times": {"this_property": ["Our DFT code, r²SCAN single point with Bader charges (8 atoms, 750 k-points): 32 s on 4 vCPUs (AMD EPYC)."]}}